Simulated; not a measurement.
{"formula": "Y10Al3Bi3", "space_group": "P-62m", "property": "orbital make-up of the electronic states", "method": {"name": "r²SCAN, with Löwdin's projections of the states", "program": "our DFT code", "known_error": "In our tests on 61 crystals, our DFT code and VASP agreed within 0.05 eV on a centre and 1 point on a share nine times in ten, but another choice of orbitals often changes a share by 10 to 60% of itself, and typically moves a centre by 0.1 eV, or by 0.3 for an early metal's d and 0.7 for a metal's p."}, "notes": ["Our DFT code projects the states on free atoms' orbitals, made orthogonal by Löwdin's method, and our own script averages over energy, so counts and shares are approximate.", "A shell's centre is the mean energy of the middle 80% of its filled states, over all its element's atoms, and its marks are the means around their 10% and 90% points. Its count includes its share of the bonds, so a formally empty shell has one too.", "Energies are from the Fermi level, and states are counted down to −17 eV. A shell may have gaps between its marks, so its centre is a mean and needn't be a level. Weight in a distant band can pull a mark far out, and the centre too.", "Densities of states are of both spins, and are converged to about 5%, except beside narrow peaks and in dips. Those at the Fermi level are averaged over about 0.1 eV, so beside a steep edge they take in its tail.", "The rest of the states lies in shells that aren't named, such as most elements' outer s, or in no orbital, as between the atoms. Most metals' empty p shells aren't projected on, so their neighbours' counts and shares take in part of that weight.", "The d shell of Y is wide enough to take in part of the neighbours' states, so its weight in the filled states and at the Fermi level can be too high.", "These states are calculated without spin–orbit coupling, which would split Bi 6p."], "caution": "The crystal's structure or ground state is in some doubt; see the notes after the results.", "values": {"filled_shells": {"Y 4d": {"electrons_per_atom": 2.0, "centre_eV": -1.54, "lower_mark_eV": -4.8, "upper_mark_eV": -0.2}, "Al 3p": {"electrons_per_atom": 2.6, "centre_eV": -1.29, "lower_mark_eV": -3.4, "upper_mark_eV": -0.4}, "Bi 6s": {"electrons_per_atom": 1.6, "centre_eV": -11.48, "lower_mark_eV": -11.7, "upper_mark_eV": -10.3}, "Bi 6p": {"electrons_per_atom": 3.7, "centre_eV": -3.07, "lower_mark_eV": -4.4, "upper_mark_eV": -1.6}}, "states_at_the_fermi_level_per_eV_per_atom": 0.57, "mean_states_per_eV_per_atom_in_ranges_from_the_fermi_level": {"−1.5 to 0 eV": 0.85, "−0.3 to 0 eV": 0.71, "0 to 0.3 eV": 0.59, "0 to 1.5 eV": 0.83}, "shares_at_the_fermi_level_percent": {"Y 4d": 84, "Al 3p": 8, "Bi 6p": 2, "the rest": 7}, "states_at_the_fermi_level_per_eV_per_atom_of_its_element": {"Y 4d": 0.76, "Al 3p": 0.23, "Bi 6s": 0.007, "Bi 6p": 0.059}}, "structure": {"cell": {"a": 8.93, "c": 6.585}, "sites": [["Y", "3f", 0.2389, 0, 0], ["Y", "3g", 0.7618, 0, 0.5], ["Y", "4h", "1/3", "2/3", 0.2378], ["Al", "3f", 0.6057, 0, 0], ["Bi", "3g", 0.3973, 0, 0.5]], "relaxed_in": "r²SCAN", "starting_structure": "a guess, made by putting other elements into another crystal's structure, and relaxing or resizing it with learned potentials"}, "ground_state": {"method": "r²SCAN", "program": "our DFT code", "energy_above_hull_meV_per_atom": 3, "magnetic_order": "ferromagnetic", "kind_of_order_is_decided_in_this_method": false}, "notes_on_the_results": {"notes": ["Within 1.5 eV of the Fermi level the density of states, per eV and atom and averaged over about 0.1 eV, is highest (1.39) at −0.85 eV. It stays above half of that from −1.18 to −0.12 eV. Within 1.5 eV of the Fermi level it is lowest (0.54) at +0.05 eV.", "The remaining notes are on the crystal's structure and ground state.", "The magnetic order is undecided, since the lowest states are too close to rank with confidence. DFT often gives a metal weak moments that the real one lacks, so this one's may not be real."]}, "run_times": {"this_property": ["Our DFT code, r²SCAN single point with density of states, 2 runs (16 atoms, 810-point k-mesh for the density of states, spin-polarised): 3.0 min (392 k-points) and 3.6 min (150 k-points) on 16 vCPUs."]}}